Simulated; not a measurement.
{"series": "Thermal ALD on W(110) with (CH3)3CNH2", "what_changes": "the metal's precursor", "about": "These values are gathered from the members' own records, and the series may have further members that aren't given here. A pair of members is compared in the methods that have both. The methods disagree on it if two put it in opposite orders, each by more than any stated margin, and it's otherwise too close to tell if one is within that margin. Signs are counted likewise. A percentage is null where the mean size is within the margin. Agreement between methods doesn't show that they're right.", "quantities": [{"quantity": "the lowest temperature at which the film grows, limited or not, in K", "methods_and_checks": ["Our own mean-field simulations of thermal ALD on one face of the film, every 25 °C from 50 to 650 °C, with rate constants from plane-wave DFT: rev-vdW-DF2's structures and vibrations, and each functional's single points. Doses are 10 Pa of the precursor for 2 s and 100 Pa of each co-reactant for 10 s. optB88-vdW is close kin to rev-vdW-DF2, and RPBE has no dispersion, which can give a molecule a false barrier to landing. The model has only the film's own surface and buries free carbon only where a quantity says so, so it can miss the decomposition that ends a real window. It assumes that by-products never return, so that an uphill cycle can run, that a dose of Si or B limits itself, and that just one layer of a compound film can react in a cycle, and mixes freely. It also assumes that H and a co-reactant's own species don't crowd the precursor's, though in DFT's layers they do. Many windows rest on that, so a note gives rev-vdW-DF2's value with shared crowding where it differs. Each cycle has its own list of steps, whose choice can change a carbon-bearing precursor's growth hundreds of times, and decide whether there is any. A full layer can jam, since a step's products need their whole size in it, which can give a false lack of growth. Growth can be very sensitive to those sizes: making one residue 7% smaller cut one cycle's a hundredfold, and giving fragments that differ only in H their own sizes, in place of one, moved some onsets by over 200 K, in several functionals alike. Growth counts as the film's where it's near its composition, the precursor doesn't go on depositing with its residues, and no one foreign solid stays favoured, with over one atom a nm² of its foreign elements on the face, through all the doses (in unlimited growth, the precursor's) of the last cycle, or of most of the last ones where they swing. One usually is after some dose, so a real film may be impure. Growth doesn't count as self-limited where a longer dose of the precursor, or of a co-reactant with Al or Zn, was found to raise the deposit steeply, to several layers. All four functionals put every checked deposition from a halide, a carbonyl or RuO4 too far uphill, by about half of its enthalpy's mean size, so a lack of growth, or etching, may be false even where they agree. This model missed our pass mark against published processes (70% of each outcome right, and temperatures within 50 K, better than guessing their median and 75% in order). So did an earlier version, whose cases guided its changes. It ran at its own doses, on flat faces, and is fitted to no case, but wasn't built blind to any. Growth counted, self-limited or not, at any temperature that the paper tried, unless one foreign solid stayed favoured. The figures are rev-vdW-DF2's. Its new cases are too few for a pass. Of 6 processes that grew the metal, it grew it in 3, but all of those are just old cases with one more dose. In 6 that grew an oxide or a nitride, it grew no metal, but nothing else either. For 7 precursors, its temperatures of decomposition were a mean 219 K from the published ones (42% of the absolute temperature; +162 K with its sign), or 120 K (23%; +40 K) if their carbon can become graphite, against 85 K for guessing their median. Many of the published ones are only upper bounds, and one is disputed. On the old cases, which are no test of the changes, it grew the metal in 19 of the 24 that did (RPBE in 4, and rev-vdW-DF2 in 2 if every adsorbate crowds every other), and wrongly in 3 of the 11 that didn't. It was off by 78 K (16%; +58 K) in 18 lowest reported temperatures of growth, against 47 K for guessing, and by 267 K (50%; +255 K) in 8 of decomposition, or 126 K (24%; +37 K) with graphite, against 86 K. Temperatures outside 50 to 650 °C count as those ends, and without graphite 9 of the 15 precursors didn't decompose below 650 °C. Most of the processes that grew the metal burn the ligands of Ru, Rh or Ir, and none confirms the model's growth from a chloride, or of a silicide or an aluminide. The model also missed our pass mark on published processes for Co, Cu, Ni, Pt, W and four nitrides, with no silicide or aluminide among them. They were listed beforehand, but the model was then changed after runs on closely related cycles, and a few weren't calculated. In rev-vdW-DF2 it grew the metal in 13 of 15 that did (7 if every adsorbate crowds every other, and 4 in RPBE), though two of those were only a Cu precursor's own decomposition. The count stayed at 13 until more of nitrogen's steps were added, which made it 14, but that came after these results had been seen, so the gain is no test. It grew the metal in just 2 of 12 more that had been set aside as poorer tests. It grew a conducting nitride in 2 of 10 that did, and only from 450 °C. Of 28 that gave an oxide, another nitride or nothing, it wrongly grew the conductor in 11 (4 with that crowding), and nothing in 14. With O₂ or O₃ as the only co-reactant, all 12 processes of Co, Cu, Ni and W really gave oxides, but it gave the metal in 7. It was off by a mean 122 K (23% of the absolute temperature; +89 K with its sign) in 11 lowest reported temperatures of growth, most of all on the nitrides, against 79 K for guessing their median. In 11 temperatures of decomposition, many only bounds and none on Cu or Ni, it was off by 264 K (51%; +264 K), or 135 K (26%; +84 K) with graphite, against 66 K. Those figures count as 650 °C the 2 that didn't grow below that, and the 7 that didn't decompose (1 with graphite)."], "members": [{"member": "W((CH3)3CN)2(N(CH3)2)2", "note": "None up to 923 K in rev-vdW-DF2, r²SCAN+rVV10, optB88-vdW and RPBE. The precursor's carbon has no sink in the model's main runs, so any that stays shuts the face, and limits the growth by assumption. A lack of deposition by the precursor alone, or a window's upper end, is therefore no sign that it's stable. In the other limit, if its carbon can also become graphite with no barrier, which may be too easy, the precursor alone first goes on depositing at 450 °C in rev-vdW-DF2. Only bare C atoms and chains become graphite, so any other fragments can jam the face, and delay that by over 100 K."}, {"member": "W(C6H6)2", "note": "None up to 923 K in rev-vdW-DF2, r²SCAN+rVV10, optB88-vdW and RPBE. The precursor's carbon has no sink in the model's main runs, so any that stays shuts the face, and limits the growth by assumption. A lack of deposition by the precursor alone, or a window's upper end, is therefore no sign that it's stable. In the other limit, if its carbon can also become graphite with no barrier, which may be too easy, the precursor alone first goes on depositing at 200 °C in rev-vdW-DF2. Only bare C atoms and chains become graphite, so any other fragments can jam the face, and delay that by over 100 K. "}, {"member": "W(CH3)6", "note": "None up to 923 K in rev-vdW-DF2, r²SCAN+rVV10, optB88-vdW and RPBE. The precursor's carbon has no sink in the model's main runs, so any that stays shuts the face, and limits the growth by assumption. A lack of deposition by the precursor alone, or a window's upper end, is therefore no sign that it's stable. In the other limit, if its carbon can also become graphite with no barrier, which may be too easy, the precursor alone first goes on depositing at 100 °C in rev-vdW-DF2. Only bare C atoms and chains become graphite, so any other fragments can jam the face, and delay that by over 100 K."}, {"member": "W(CO)6", "note": "None up to 923 K in rev-vdW-DF2, r²SCAN+rVV10, optB88-vdW and RPBE. The precursor's carbon has no sink in the model's main runs, so any that stays shuts the face, and limits the growth by assumption. A lack of deposition by the precursor alone, or a window's upper end, is therefore no sign that it's stable. In the other limit, if its carbon can also become graphite with no barrier, which may be too easy, the precursor alone still stops up to 650 °C in rev-vdW-DF2. Other residues, or fragments that don't reach bare C, can still shut the face, so that is no sign of stability either."}, {"member": "WBr5", "note": "None up to 923 K in optB88-vdW and RPBE. WBr4 (which is assumed to be as volatile as WCl4) leaves as fast as its vapour pressure in the model allows at 150 °C in rev-vdW-DF2; 200 °C in optB88-vdW. That rate is an upper bound, and the pressure can be several powers of ten off, so any etching, onset or end of growth there is unsure. Up to 400 °C the film is etched as WBr4 (which is assumed to be as volatile as WCl4) in only some functionals (375 to 400 °C in RPBE), so that may be their error.", "rev-vdW-DF2": 723.0, "r²SCAN+rVV10": 798.0}, {"member": "WCl5", "note": "None up to 923 K in rev-vdW-DF2, r²SCAN+rVV10, optB88-vdW and RPBE. WCl4 leaves as fast as its vapour pressure in the model allows at 125 °C in rev-vdW-DF2; 75 °C in r²SCAN+rVV10; 150 °C in optB88-vdW. That rate is an upper bound, and the pressure can be several powers of ten off, so any etching, onset or end of growth there is unsure. Up to 400 °C the film is etched as WCl4 in only some functionals (375 to 400 °C in RPBE), so that may be their error."}, {"member": "WCl6", "note": "None up to 923 K in rev-vdW-DF2, r²SCAN+rVV10, optB88-vdW and RPBE. WCl5 leaves as fast as its vapour pressure in the model allows at 50 °C in optB88-vdW. That rate is an upper bound, and the pressure can be several powers of ten off, so any etching, onset or end of growth there is unsure. Up to 400 °C the film is etched as WCl4 in only some functionals (375 to 400 °C in RPBE), so that may be their error."}, {"member": "WF6", "note": "None up to 923 K in rev-vdW-DF2, r²SCAN+rVV10, optB88-vdW and RPBE. Up to 400 °C the film is etched as WF5 in only some functionals (350 to 400 °C in RPBE), so that may be their error."}, {"member": "WH2Cp2", "note": "None up to 923 K in rev-vdW-DF2, r²SCAN+rVV10, optB88-vdW and RPBE. As the precursor lands, a ligand already lets go of much of its hold on the metal, so its binding includes that, and its first barriers aren't those of the whole molecule. Whether a search finds such a form is partly chance, and can make similar precursors' binding differ by over 2 eV. The precursor's carbon has no sink in the model's main runs, so any that stays shuts the face, and limits the growth by assumption. A lack of deposition by the precursor alone, or a window's upper end, is therefore no sign that it's stable. In the other limit, if its carbon can also become graphite with no barrier, which may be too easy, the precursor alone first goes on depositing at 150 °C in rev-vdW-DF2. Only bare C atoms and chains become graphite, so any other fragments can jam the face, and delay that by over 100 K."}, {"member": "WO2Cl2", "note": "None up to 923 K in rev-vdW-DF2, r²SCAN+rVV10, optB88-vdW and RPBE. In rev-vdW-DF2 WO2Cl2's dose is over 10,000 times its vapour pressure at 50 °C, so it would probably just condense there. The model doesn't let it, so any growth there may be false. Near or below the simulated amounts of O*, DFT's layers rebuild the face or react, so their saturation is unsure, and a real face may go on reacting."}, {"member": "WOCl4", "note": "None up to 923 K in rev-vdW-DF2, r²SCAN+rVV10, optB88-vdW and RPBE. WCl4 leaves as fast as its vapour pressure in the model allows at 75 °C in r²SCAN+rVV10. That rate is an upper bound, and the pressure can be several powers of ten off, so any etching, onset or end of growth there is unsure. Up to 400 °C the film is etched as WOCl3 in only some functionals (400 °C in RPBE), so that may be their error."}, {"member": "WOF4", "note": "None up to 923 K in r²SCAN+rVV10 and RPBE. With shared crowding, none. At 650 °C rev-vdW-DF2 favours solid WC after (CH3)3CNH2, by 0.24 eV an atom. The model keeps such atoms on top, for another dose to remove, so a real film may be less pure, or that solid. WO2F2 leaves as fast as its vapour pressure in the model allows at 200 to 250 °C in r²SCAN+rVV10; 175 to 200 °C in optB88-vdW. That rate is an upper bound, and the pressure can be several powers of ten off, so any etching, onset or end of growth there is unsure. Up to 400 °C the film is etched as WO2F2 in only some functionals (400 °C in RPBE), so that may be their error. Near or below the simulated amounts of O*, DFT's layers rebuild the face or react, so their saturation is unsure, and a real face may go on reacting.", "rev-vdW-DF2": 923.0, "optB88-vdW": 898.0}]}, {"quantity": "the lowest temperature at which one dose of the precursor by itself leaves a C atom a nm² in broken ligands, in K", "methods_and_checks": ["Our own mean-field simulations of thermal ALD on one face of the film, every 25 °C from 50 to 650 °C, with rate constants from plane-wave DFT: rev-vdW-DF2's structures and vibrations, and each functional's single points. Doses are 10 Pa of the precursor for 2 s and 100 Pa of each co-reactant for 10 s. optB88-vdW is close kin to rev-vdW-DF2, and RPBE has no dispersion, which can give a molecule a false barrier to landing. The model has only the film's own surface and buries free carbon only where a quantity says so, so it can miss the decomposition that ends a real window. It assumes that by-products never return, so that an uphill cycle can run, that a dose of Si or B limits itself, and that just one layer of a compound film can react in a cycle, and mixes freely. It also assumes that H and a co-reactant's own species don't crowd the precursor's, though in DFT's layers they do. Many windows rest on that, so a note gives rev-vdW-DF2's value with shared crowding where it differs. Each cycle has its own list of steps, whose choice can change a carbon-bearing precursor's growth hundreds of times, and decide whether there is any. A full layer can jam, since a step's products need their whole size in it, which can give a false lack of growth. Growth can be very sensitive to those sizes: making one residue 7% smaller cut one cycle's a hundredfold, and giving fragments that differ only in H their own sizes, in place of one, moved some onsets by over 200 K, in several functionals alike. Growth counts as the film's where it's near its composition, the precursor doesn't go on depositing with its residues, and no one foreign solid stays favoured, with over one atom a nm² of its foreign elements on the face, through all the doses (in unlimited growth, the precursor's) of the last cycle, or of most of the last ones where they swing. One usually is after some dose, so a real film may be impure. Growth doesn't count as self-limited where a longer dose of the precursor, or of a co-reactant with Al or Zn, was found to raise the deposit steeply, to several layers. All four functionals put every checked deposition from a halide, a carbonyl or RuO4 too far uphill, by about half of its enthalpy's mean size, so a lack of growth, or etching, may be false even where they agree. This model missed our pass mark against published processes (70% of each outcome right, and temperatures within 50 K, better than guessing their median and 75% in order). So did an earlier version, whose cases guided its changes. It ran at its own doses, on flat faces, and is fitted to no case, but wasn't built blind to any. Growth counted, self-limited or not, at any temperature that the paper tried, unless one foreign solid stayed favoured. The figures are rev-vdW-DF2's. Its new cases are too few for a pass. Of 6 processes that grew the metal, it grew it in 3, but all of those are just old cases with one more dose. In 6 that grew an oxide or a nitride, it grew no metal, but nothing else either. For 7 precursors, its temperatures of decomposition were a mean 219 K from the published ones (42% of the absolute temperature; +162 K with its sign), or 120 K (23%; +40 K) if their carbon can become graphite, against 85 K for guessing their median. Many of the published ones are only upper bounds, and one is disputed. On the old cases, which are no test of the changes, it grew the metal in 19 of the 24 that did (RPBE in 4, and rev-vdW-DF2 in 2 if every adsorbate crowds every other), and wrongly in 3 of the 11 that didn't. It was off by 78 K (16%; +58 K) in 18 lowest reported temperatures of growth, against 47 K for guessing, and by 267 K (50%; +255 K) in 8 of decomposition, or 126 K (24%; +37 K) with graphite, against 86 K. Temperatures outside 50 to 650 °C count as those ends, and without graphite 9 of the 15 precursors didn't decompose below 650 °C. Most of the processes that grew the metal burn the ligands of Ru, Rh or Ir, and none confirms the model's growth from a chloride, or of a silicide or an aluminide. The model also missed our pass mark on published processes for Co, Cu, Ni, Pt, W and four nitrides, with no silicide or aluminide among them. They were listed beforehand, but the model was then changed after runs on closely related cycles, and a few weren't calculated. In rev-vdW-DF2 it grew the metal in 13 of 15 that did (7 if every adsorbate crowds every other, and 4 in RPBE), though two of those were only a Cu precursor's own decomposition. The count stayed at 13 until more of nitrogen's steps were added, which made it 14, but that came after these results had been seen, so the gain is no test. It grew the metal in just 2 of 12 more that had been set aside as poorer tests. It grew a conducting nitride in 2 of 10 that did, and only from 450 °C. Of 28 that gave an oxide, another nitride or nothing, it wrongly grew the conductor in 11 (4 with that crowding), and nothing in 14. With O₂ or O₃ as the only co-reactant, all 12 processes of Co, Cu, Ni and W really gave oxides, but it gave the metal in 7. It was off by a mean 122 K (23% of the absolute temperature; +89 K with its sign) in 11 lowest reported temperatures of growth, most of all on the nitrides, against 79 K for guessing their median. In 11 temperatures of decomposition, many only bounds and none on Cu or Ni, it was off by 264 K (51%; +264 K), or 135 K (26%; +84 K) with graphite, against 66 K. Those figures count as 650 °C the 2 that didn't grow below that, and the 7 that didn't decompose (1 with graphite)."], "members": [{"member": "W((CH3)3CN)2(N(CH3)2)2", "note": "Perhaps lower in rev-vdW-DF2, r²SCAN+rVV10, optB88-vdW and RPBE. The precursor's carbon has no sink in the model's main runs, so any that stays shuts the face, and limits the growth by assumption. A lack of deposition by the precursor alone, or a window's upper end, is therefore no sign that it's stable. In the other limit, if its carbon can also become graphite with no barrier, which may be too easy, the precursor alone first goes on depositing at 450 °C in rev-vdW-DF2. Only bare C atoms and chains become graphite, so any other fragments can jam the face, and delay that by over 100 K.", "rev-vdW-DF2": 323.0, "r²SCAN+rVV10": 323.0, "optB88-vdW": 323.0, "RPBE": 323.0}, {"member": "W(C6H6)2", "note": "None up to 923 K in RPBE. Perhaps lower in rev-vdW-DF2, r²SCAN+rVV10 and optB88-vdW. The precursor's carbon has no sink in the model's main runs, so any that stays shuts the face, and limits the growth by assumption. A lack of deposition by the precursor alone, or a window's upper end, is therefore no sign that it's stable. In the other limit, if its carbon can also become graphite with no barrier, which may be too easy, the precursor alone first goes on depositing at 200 °C in rev-vdW-DF2. Only bare C atoms and chains become graphite, so any other fragments can jam the face, and delay that by over 100 K.", "rev-vdW-DF2": 323.0, "r²SCAN+rVV10": 323.0, "optB88-vdW": 323.0}, {"member": "W(CH3)6", "note": "None up to 923 K in RPBE. Perhaps lower in rev-vdW-DF2, r²SCAN+rVV10 and optB88-vdW. The precursor's carbon has no sink in the model's main runs, so any that stays shuts the face, and limits the growth by assumption. A lack of deposition by the precursor alone, or a window's upper end, is therefore no sign that it's stable. In the other limit, if its carbon can also become graphite with no barrier, which may be too easy, the precursor alone first goes on depositing at 100 °C in rev-vdW-DF2. Only bare C atoms and chains become graphite, so any other fragments can jam the face, and delay that by over 100 K.", "rev-vdW-DF2": 323.0, "r²SCAN+rVV10": 323.0, "optB88-vdW": 323.0}, {"member": "W(CO)6", "note": "None up to 923 K in RPBE. Perhaps lower in r²SCAN+rVV10 and optB88-vdW. The precursor's carbon has no sink in the model's main runs, so any that stays shuts the face, and limits the growth by assumption. A lack of deposition by the precursor alone, or a window's upper end, is therefore no sign that it's stable. In the other limit, if its carbon can also become graphite with no barrier, which may be too easy, the precursor alone still stops up to 650 °C in rev-vdW-DF2. Other residues, or fragments that don't reach bare C, can still shut the face, so that is no sign of stability either.", "rev-vdW-DF2": 548.0, "r²SCAN+rVV10": 323.0, "optB88-vdW": 323.0}, {"member": "WH2Cp2", "note": "Perhaps lower in rev-vdW-DF2, r²SCAN+rVV10, optB88-vdW and RPBE. As the precursor lands, a ligand already lets go of much of its hold on the metal, so its binding includes that, and its first barriers aren't those of the whole molecule. Whether a search finds such a form is partly chance, and can make similar precursors' binding differ by over 2 eV. The precursor's carbon has no sink in the model's main runs, so any that stays shuts the face, and limits the growth by assumption. A lack of deposition by the precursor alone, or a window's upper end, is therefore no sign that it's stable. In the other limit, if its carbon can also become graphite with no barrier, which may be too easy, the precursor alone first goes on depositing at 150 °C in rev-vdW-DF2. Only bare C atoms and chains become graphite, so any other fragments can jam the face, and delay that by over 100 K.", "rev-vdW-DF2": 323.0, "r²SCAN+rVV10": 323.0, "optB88-vdW": 323.0, "RPBE": 323.0}], "agreement": {"margin": 25.0, "all methods but RPBE": {"on_each_member's_sign": {"agree": 5, "disagree": 0}, "on_each_pair's_order": {"agree": 0, "disagree": 0, "too_close_to_tell": 10}}, "all methods": {"on_each_member's_sign": {"agree": 5, "disagree": 0}, "on_each_pair's_order": {"agree": 0, "disagree": 0, "too_close_to_tell": 10}}, "r²SCAN+rVV10 against rev-vdW-DF2": {"on_each_member's_sign": {"agree": 5, "disagree": 0}, "on_each_pair's_order": {"agree": 0, "disagree": 0, "too_close_to_tell": 10}, "mean_difference": -45.0, "mean_absolute_difference_as_percent_of_the_mean_size": 12.2, "mean_absolute_difference_in_changes_between_members_as_percent_of_their_mean_size": 100.0}, "optB88-vdW against rev-vdW-DF2": {"on_each_member's_sign": {"agree": 5, "disagree": 0}, "on_each_pair's_order": {"agree": 0, "disagree": 0, "too_close_to_tell": 10}, "mean_difference": -45.0, "mean_absolute_difference_as_percent_of_the_mean_size": 12.2, "mean_absolute_difference_in_changes_between_members_as_percent_of_their_mean_size": 100.0}, "RPBE against rev-vdW-DF2": {"on_each_member's_sign": {"agree": 2, "disagree": 0}, "on_each_pair's_order": {"agree": 0, "disagree": 0, "too_close_to_tell": 1}, "mean_difference": 0.0, "mean_absolute_difference_as_percent_of_the_mean_size": 0.0, "mean_absolute_difference_in_changes_between_members_as_percent_of_their_mean_size": null}}}, {"quantity": "the lowest temperature at which the precursor by itself goes on depositing if its carbon can also become graphite with no barrier, in K", "methods_and_checks": ["Our own mean-field simulations of thermal ALD on one face of the film, every 25 °C from 50 to 650 °C, with rate constants from plane-wave DFT: rev-vdW-DF2's structures and vibrations, and each functional's single points. Doses are 10 Pa of the precursor for 2 s and 100 Pa of each co-reactant for 10 s. optB88-vdW is close kin to rev-vdW-DF2, and RPBE has no dispersion, which can give a molecule a false barrier to landing. The model has only the film's own surface and buries free carbon only where a quantity says so, so it can miss the decomposition that ends a real window. It assumes that by-products never return, so that an uphill cycle can run, that a dose of Si or B limits itself, and that just one layer of a compound film can react in a cycle, and mixes freely. It also assumes that H and a co-reactant's own species don't crowd the precursor's, though in DFT's layers they do. Many windows rest on that, so a note gives rev-vdW-DF2's value with shared crowding where it differs. Each cycle has its own list of steps, whose choice can change a carbon-bearing precursor's growth hundreds of times, and decide whether there is any. A full layer can jam, since a step's products need their whole size in it, which can give a false lack of growth. Growth can be very sensitive to those sizes: making one residue 7% smaller cut one cycle's a hundredfold, and giving fragments that differ only in H their own sizes, in place of one, moved some onsets by over 200 K, in several functionals alike. Growth counts as the film's where it's near its composition, the precursor doesn't go on depositing with its residues, and no one foreign solid stays favoured, with over one atom a nm² of its foreign elements on the face, through all the doses (in unlimited growth, the precursor's) of the last cycle, or of most of the last ones where they swing. One usually is after some dose, so a real film may be impure. Growth doesn't count as self-limited where a longer dose of the precursor, or of a co-reactant with Al or Zn, was found to raise the deposit steeply, to several layers. All four functionals put every checked deposition from a halide, a carbonyl or RuO4 too far uphill, by about half of its enthalpy's mean size, so a lack of growth, or etching, may be false even where they agree. This model missed our pass mark against published processes (70% of each outcome right, and temperatures within 50 K, better than guessing their median and 75% in order). So did an earlier version, whose cases guided its changes. It ran at its own doses, on flat faces, and is fitted to no case, but wasn't built blind to any. Growth counted, self-limited or not, at any temperature that the paper tried, unless one foreign solid stayed favoured. The figures are rev-vdW-DF2's. Its new cases are too few for a pass. Of 6 processes that grew the metal, it grew it in 3, but all of those are just old cases with one more dose. In 6 that grew an oxide or a nitride, it grew no metal, but nothing else either. For 7 precursors, its temperatures of decomposition were a mean 219 K from the published ones (42% of the absolute temperature; +162 K with its sign), or 120 K (23%; +40 K) if their carbon can become graphite, against 85 K for guessing their median. Many of the published ones are only upper bounds, and one is disputed. On the old cases, which are no test of the changes, it grew the metal in 19 of the 24 that did (RPBE in 4, and rev-vdW-DF2 in 2 if every adsorbate crowds every other), and wrongly in 3 of the 11 that didn't. It was off by 78 K (16%; +58 K) in 18 lowest reported temperatures of growth, against 47 K for guessing, and by 267 K (50%; +255 K) in 8 of decomposition, or 126 K (24%; +37 K) with graphite, against 86 K. Temperatures outside 50 to 650 °C count as those ends, and without graphite 9 of the 15 precursors didn't decompose below 650 °C. Most of the processes that grew the metal burn the ligands of Ru, Rh or Ir, and none confirms the model's growth from a chloride, or of a silicide or an aluminide. The model also missed our pass mark on published processes for Co, Cu, Ni, Pt, W and four nitrides, with no silicide or aluminide among them. They were listed beforehand, but the model was then changed after runs on closely related cycles, and a few weren't calculated. In rev-vdW-DF2 it grew the metal in 13 of 15 that did (7 if every adsorbate crowds every other, and 4 in RPBE), though two of those were only a Cu precursor's own decomposition. The count stayed at 13 until more of nitrogen's steps were added, which made it 14, but that came after these results had been seen, so the gain is no test. It grew the metal in just 2 of 12 more that had been set aside as poorer tests. It grew a conducting nitride in 2 of 10 that did, and only from 450 °C. Of 28 that gave an oxide, another nitride or nothing, it wrongly grew the conductor in 11 (4 with that crowding), and nothing in 14. With O₂ or O₃ as the only co-reactant, all 12 processes of Co, Cu, Ni and W really gave oxides, but it gave the metal in 7. It was off by a mean 122 K (23% of the absolute temperature; +89 K with its sign) in 11 lowest reported temperatures of growth, most of all on the nitrides, against 79 K for guessing their median. In 11 temperatures of decomposition, many only bounds and none on Cu or Ni, it was off by 264 K (51%; +264 K), or 135 K (26%; +84 K) with graphite, against 66 K. Those figures count as 650 °C the 2 that didn't grow below that, and the 7 that didn't decompose (1 with graphite)."], "members": [{"member": "W((CH3)3CN)2(N(CH3)2)2", "note": "No temperature can be given in RPBE. The precursor's carbon has no sink in the model's main runs, so any that stays shuts the face, and limits the growth by assumption. A lack of deposition by the precursor alone, or a window's upper end, is therefore no sign that it's stable. In the other limit, if its carbon can also become graphite with no barrier, which may be too easy, the precursor alone first goes on depositing at 450 °C in rev-vdW-DF2. Only bare C atoms and chains become graphite, so any other fragments can jam the face, and delay that by over 100 K.", "rev-vdW-DF2": 723.0, "r²SCAN+rVV10": 798.0, "optB88-vdW": 723.0}, {"member": "W(C6H6)2", "note": "No temperature can be given in RPBE. The precursor's carbon has no sink in the model's main runs, so any that stays shuts the face, and limits the growth by assumption. A lack of deposition by the precursor alone, or a window's upper end, is therefore no sign that it's stable. In the other limit, if its carbon can also become graphite with no barrier, which may be too easy, the precursor alone first goes on depositing at 200 °C in rev-vdW-DF2. Only bare C atoms and chains become graphite, so any other fragments can jam the face, and delay that by over 100 K.", "rev-vdW-DF2": 473.0, "r²SCAN+rVV10": 498.0, "optB88-vdW": 423.0}, {"member": "W(CH3)6", "note": "No temperature can be given in RPBE. With shared crowding, 423 K. The precursor's carbon has no sink in the model's main runs, so any that stays shuts the face, and limits the growth by assumption. A lack of deposition by the precursor alone, or a window's upper end, is therefore no sign that it's stable. In the other limit, if its carbon can also become graphite with no barrier, which may be too easy, the precursor alone first goes on depositing at 100 °C in rev-vdW-DF2. Only bare C atoms and chains become graphite, so any other fragments can jam the face, and delay that by over 100 K.", "rev-vdW-DF2": 373.0, "r²SCAN+rVV10": 398.0, "optB88-vdW": 373.0}, {"member": "W(CO)6", "note": "No temperature can be given in rev-vdW-DF2, r²SCAN+rVV10, optB88-vdW and RPBE. The precursor's carbon has no sink in the model's main runs, so any that stays shuts the face, and limits the growth by assumption. A lack of deposition by the precursor alone, or a window's upper end, is therefore no sign that it's stable. In the other limit, if its carbon can also become graphite with no barrier, which may be too easy, the precursor alone still stops up to 650 °C in rev-vdW-DF2. Other residues, or fragments that don't reach bare C, can still shut the face, so that is no sign of stability either."}, {"member": "WH2Cp2", "note": "With shared crowding, 448 K. As the precursor lands, a ligand already lets go of much of its hold on the metal, so its binding includes that, and its first barriers aren't those of the whole molecule. Whether a search finds such a form is partly chance, and can make similar precursors' binding differ by over 2 eV. The precursor's carbon has no sink in the model's main runs, so any that stays shuts the face, and limits the growth by assumption. A lack of deposition by the precursor alone, or a window's upper end, is therefore no sign that it's stable. In the other limit, if its carbon can also become graphite with no barrier, which may be too easy, the precursor alone first goes on depositing at 150 °C in rev-vdW-DF2. Only bare C atoms and chains become graphite, so any other fragments can jam the face, and delay that by over 100 K.", "rev-vdW-DF2": 423.0, "r²SCAN+rVV10": 448.0, "optB88-vdW": 423.0, "RPBE": 373.0}], "agreement": {"margin": 25.0, "all methods but RPBE": {"on_each_member's_sign": {"agree": 4, "disagree": 0}, "on_each_pair's_order": {"agree": 5, "disagree": 0, "too_close_to_tell": 1}}, "all methods": {"on_each_member's_sign": {"agree": 4, "disagree": 0}, "on_each_pair's_order": {"agree": 5, "disagree": 0, "too_close_to_tell": 1}}, "r²SCAN+rVV10 against rev-vdW-DF2": {"on_each_member's_sign": {"agree": 4, "disagree": 0}, "on_each_pair's_order": {"agree": 6, "disagree": 0}, "mean_difference": 37.5, "mean_absolute_difference_as_percent_of_the_mean_size": 7.5, "mean_absolute_difference_in_changes_between_members_as_percent_of_their_mean_size": 13.6}, "optB88-vdW against rev-vdW-DF2": {"on_each_member's_sign": {"agree": 4, "disagree": 0}, "on_each_pair's_order": {"agree": 5, "disagree": 0, "too_close_to_tell": 1}, "mean_difference": -12.5, "mean_absolute_difference_as_percent_of_the_mean_size": 2.5, "mean_absolute_difference_in_changes_between_members_as_percent_of_their_mean_size": 13.6}}}, {"quantity": "the width of the film's window of self-limited growth up to 400 °C, in K (25 for each temperature in it)", "methods_and_checks": ["Our own mean-field simulations of thermal ALD on one face of the film, every 25 °C from 50 to 650 °C, with rate constants from plane-wave DFT: rev-vdW-DF2's structures and vibrations, and each functional's single points. Doses are 10 Pa of the precursor for 2 s and 100 Pa of each co-reactant for 10 s. optB88-vdW is close kin to rev-vdW-DF2, and RPBE has no dispersion, which can give a molecule a false barrier to landing. The model has only the film's own surface and buries free carbon only where a quantity says so, so it can miss the decomposition that ends a real window. It assumes that by-products never return, so that an uphill cycle can run, that a dose of Si or B limits itself, and that just one layer of a compound film can react in a cycle, and mixes freely. It also assumes that H and a co-reactant's own species don't crowd the precursor's, though in DFT's layers they do. Many windows rest on that, so a note gives rev-vdW-DF2's value with shared crowding where it differs. Each cycle has its own list of steps, whose choice can change a carbon-bearing precursor's growth hundreds of times, and decide whether there is any. A full layer can jam, since a step's products need their whole size in it, which can give a false lack of growth. Growth can be very sensitive to those sizes: making one residue 7% smaller cut one cycle's a hundredfold, and giving fragments that differ only in H their own sizes, in place of one, moved some onsets by over 200 K, in several functionals alike. Growth counts as the film's where it's near its composition, the precursor doesn't go on depositing with its residues, and no one foreign solid stays favoured, with over one atom a nm² of its foreign elements on the face, through all the doses (in unlimited growth, the precursor's) of the last cycle, or of most of the last ones where they swing. One usually is after some dose, so a real film may be impure. Growth doesn't count as self-limited where a longer dose of the precursor, or of a co-reactant with Al or Zn, was found to raise the deposit steeply, to several layers. All four functionals put every checked deposition from a halide, a carbonyl or RuO4 too far uphill, by about half of its enthalpy's mean size, so a lack of growth, or etching, may be false even where they agree. This model missed our pass mark against published processes (70% of each outcome right, and temperatures within 50 K, better than guessing their median and 75% in order). So did an earlier version, whose cases guided its changes. It ran at its own doses, on flat faces, and is fitted to no case, but wasn't built blind to any. Growth counted, self-limited or not, at any temperature that the paper tried, unless one foreign solid stayed favoured. The figures are rev-vdW-DF2's. Its new cases are too few for a pass. Of 6 processes that grew the metal, it grew it in 3, but all of those are just old cases with one more dose. In 6 that grew an oxide or a nitride, it grew no metal, but nothing else either. For 7 precursors, its temperatures of decomposition were a mean 219 K from the published ones (42% of the absolute temperature; +162 K with its sign), or 120 K (23%; +40 K) if their carbon can become graphite, against 85 K for guessing their median. Many of the published ones are only upper bounds, and one is disputed. On the old cases, which are no test of the changes, it grew the metal in 19 of the 24 that did (RPBE in 4, and rev-vdW-DF2 in 2 if every adsorbate crowds every other), and wrongly in 3 of the 11 that didn't. It was off by 78 K (16%; +58 K) in 18 lowest reported temperatures of growth, against 47 K for guessing, and by 267 K (50%; +255 K) in 8 of decomposition, or 126 K (24%; +37 K) with graphite, against 86 K. Temperatures outside 50 to 650 °C count as those ends, and without graphite 9 of the 15 precursors didn't decompose below 650 °C. Most of the processes that grew the metal burn the ligands of Ru, Rh or Ir, and none confirms the model's growth from a chloride, or of a silicide or an aluminide. The model also missed our pass mark on published processes for Co, Cu, Ni, Pt, W and four nitrides, with no silicide or aluminide among them. They were listed beforehand, but the model was then changed after runs on closely related cycles, and a few weren't calculated. In rev-vdW-DF2 it grew the metal in 13 of 15 that did (7 if every adsorbate crowds every other, and 4 in RPBE), though two of those were only a Cu precursor's own decomposition. The count stayed at 13 until more of nitrogen's steps were added, which made it 14, but that came after these results had been seen, so the gain is no test. It grew the metal in just 2 of 12 more that had been set aside as poorer tests. It grew a conducting nitride in 2 of 10 that did, and only from 450 °C. Of 28 that gave an oxide, another nitride or nothing, it wrongly grew the conductor in 11 (4 with that crowding), and nothing in 14. With O₂ or O₃ as the only co-reactant, all 12 processes of Co, Cu, Ni and W really gave oxides, but it gave the metal in 7. It was off by a mean 122 K (23% of the absolute temperature; +89 K with its sign) in 11 lowest reported temperatures of growth, most of all on the nitrides, against 79 K for guessing their median. In 11 temperatures of decomposition, many only bounds and none on Cu or Ni, it was off by 264 K (51%; +264 K), or 135 K (26%; +84 K) with graphite, against 66 K. Those figures count as 650 °C the 2 that didn't grow below that, and the 7 that didn't decompose (1 with graphite)."], "members": [{"member": "W((CH3)3CN)2(N(CH3)2)2", "note": "The precursor's carbon has no sink in the model's main runs, so any that stays shuts the face, and limits the growth by assumption. A lack of deposition by the precursor alone, or a window's upper end, is therefore no sign that it's stable. In the other limit, if its carbon can also become graphite with no barrier, which may be too easy, the precursor alone first goes on depositing at 450 °C in rev-vdW-DF2. Only bare C atoms and chains become graphite, so any other fragments can jam the face, and delay that by over 100 K.", "rev-vdW-DF2": 0.0, "r²SCAN+rVV10": 0.0, "optB88-vdW": 0.0, "RPBE": 0.0}, {"member": "W(C6H6)2", "note": "The precursor's carbon has no sink in the model's main runs, so any that stays shuts the face, and limits the growth by assumption. A lack of deposition by the precursor alone, or a window's upper end, is therefore no sign that it's stable. In the other limit, if its carbon can also become graphite with no barrier, which may be too easy, the precursor alone first goes on depositing at 200 °C in rev-vdW-DF2. Only bare C atoms and chains become graphite, so any other fragments can jam the face, and delay that by over 100 K. ", "rev-vdW-DF2": 0.0, "r²SCAN+rVV10": 0.0, "optB88-vdW": 0.0, "RPBE": 0.0}, {"member": "W(CH3)6", "note": "The precursor's carbon has no sink in the model's main runs, so any that stays shuts the face, and limits the growth by assumption. A lack of deposition by the precursor alone, or a window's upper end, is therefore no sign that it's stable. In the other limit, if its carbon can also become graphite with no barrier, which may be too easy, the precursor alone first goes on depositing at 100 °C in rev-vdW-DF2. Only bare C atoms and chains become graphite, so any other fragments can jam the face, and delay that by over 100 K.", "rev-vdW-DF2": 0.0, "r²SCAN+rVV10": 0.0, "optB88-vdW": 0.0, "RPBE": 0.0}, {"member": "W(CO)6", "note": "The precursor's carbon has no sink in the model's main runs, so any that stays shuts the face, and limits the growth by assumption. A lack of deposition by the precursor alone, or a window's upper end, is therefore no sign that it's stable. In the other limit, if its carbon can also become graphite with no barrier, which may be too easy, the precursor alone still stops up to 650 °C in rev-vdW-DF2. Other residues, or fragments that don't reach bare C, can still shut the face, so that is no sign of stability either.", "rev-vdW-DF2": 0.0, "r²SCAN+rVV10": 0.0, "optB88-vdW": 0.0, "RPBE": 0.0}, {"member": "WBr5", "note": "WBr4 (which is assumed to be as volatile as WCl4) leaves as fast as its vapour pressure in the model allows at 150 °C in rev-vdW-DF2; 200 °C in optB88-vdW. That rate is an upper bound, and the pressure can be several powers of ten off, so any etching, onset or end of growth there is unsure. Up to 400 °C the film is etched as WBr4 (which is assumed to be as volatile as WCl4) in only some functionals (375 to 400 °C in RPBE), so that may be their error.", "rev-vdW-DF2": 0.0, "r²SCAN+rVV10": 0.0, "optB88-vdW": 0.0, "RPBE": 0.0}, {"member": "WCl5", "note": "WCl4 leaves as fast as its vapour pressure in the model allows at 125 °C in rev-vdW-DF2; 75 °C in r²SCAN+rVV10; 150 °C in optB88-vdW. That rate is an upper bound, and the pressure can be several powers of ten off, so any etching, onset or end of growth there is unsure. Up to 400 °C the film is etched as WCl4 in only some functionals (375 to 400 °C in RPBE), so that may be their error.", "rev-vdW-DF2": 0.0, "r²SCAN+rVV10": 0.0, "optB88-vdW": 0.0, "RPBE": 0.0}, {"member": "WCl6", "note": "WCl5 leaves as fast as its vapour pressure in the model allows at 50 °C in optB88-vdW. That rate is an upper bound, and the pressure can be several powers of ten off, so any etching, onset or end of growth there is unsure. Up to 400 °C the film is etched as WCl4 in only some functionals (375 to 400 °C in RPBE), so that may be their error.", "rev-vdW-DF2": 0.0, "r²SCAN+rVV10": 0.0, "optB88-vdW": 0.0, "RPBE": 0.0}, {"member": "WF6", "note": "Up to 400 °C the film is etched as WF5 in only some functionals (350 to 400 °C in RPBE), so that may be their error.", "rev-vdW-DF2": 0.0, "r²SCAN+rVV10": 0.0, "optB88-vdW": 0.0, "RPBE": 0.0}, {"member": "WH2Cp2", "note": "As the precursor lands, a ligand already lets go of much of its hold on the metal, so its binding includes that, and its first barriers aren't those of the whole molecule. Whether a search finds such a form is partly chance, and can make similar precursors' binding differ by over 2 eV. The precursor's carbon has no sink in the model's main runs, so any that stays shuts the face, and limits the growth by assumption. A lack of deposition by the precursor alone, or a window's upper end, is therefore no sign that it's stable. In the other limit, if its carbon can also become graphite with no barrier, which may be too easy, the precursor alone first goes on depositing at 150 °C in rev-vdW-DF2. Only bare C atoms and chains become graphite, so any other fragments can jam the face, and delay that by over 100 K.", "rev-vdW-DF2": 0.0, "r²SCAN+rVV10": 0.0, "optB88-vdW": 0.0, "RPBE": 0.0}, {"member": "WO2Cl2", "note": "In rev-vdW-DF2 WO2Cl2's dose is over 10,000 times its vapour pressure at 50 °C, so it would probably just condense there. The model doesn't let it, so any growth there may be false. Near or below the simulated amounts of O*, DFT's layers rebuild the face or react, so their saturation is unsure, and a real face may go on reacting.", "rev-vdW-DF2": 0.0, "r²SCAN+rVV10": 0.0, "optB88-vdW": 0.0, "RPBE": 0.0}, {"member": "WOCl4", "note": "WCl4 leaves as fast as its vapour pressure in the model allows at 75 °C in r²SCAN+rVV10. That rate is an upper bound, and the pressure can be several powers of ten off, so any etching, onset or end of growth there is unsure. Up to 400 °C the film is etched as WOCl3 in only some functionals (400 °C in RPBE), so that may be their error.", "rev-vdW-DF2": 0.0, "r²SCAN+rVV10": 0.0, "optB88-vdW": 0.0, "RPBE": 0.0}, {"member": "WOF4", "note": "WO2F2 leaves as fast as its vapour pressure in the model allows at 200 to 250 °C in r²SCAN+rVV10; 175 to 200 °C in optB88-vdW. That rate is an upper bound, and the pressure can be several powers of ten off, so any etching, onset or end of growth there is unsure. Up to 400 °C the film is etched as WO2F2 in only some functionals (400 °C in RPBE), so that may be their error. Near or below the simulated amounts of O*, DFT's layers rebuild the face or react, so their saturation is unsure, and a real face may go on reacting.", "rev-vdW-DF2": 0.0, "r²SCAN+rVV10": 0.0, "optB88-vdW": 0.0, "RPBE": 0.0}], "agreement": {"margin": 25.0, "all methods but RPBE": {"on_each_member's_sign": {"agree": 0, "disagree": 0, "too_close_to_tell": 12}, "on_each_pair's_order": {"agree": 0, "disagree": 0, "too_close_to_tell": 66}}, "all methods": {"on_each_member's_sign": {"agree": 0, "disagree": 0, "too_close_to_tell": 12}, "on_each_pair's_order": {"agree": 0, "disagree": 0, "too_close_to_tell": 66}}, "r²SCAN+rVV10 against rev-vdW-DF2": {"on_each_member's_sign": {"agree": 0, "disagree": 0, "too_close_to_tell": 12}, "on_each_pair's_order": {"agree": 0, "disagree": 0, "too_close_to_tell": 66}, "mean_difference": 0.0, "mean_absolute_difference_as_percent_of_the_mean_size": null, "mean_absolute_difference_in_changes_between_members_as_percent_of_their_mean_size": null}, "optB88-vdW against rev-vdW-DF2": {"on_each_member's_sign": {"agree": 0, "disagree": 0, "too_close_to_tell": 12}, "on_each_pair's_order": {"agree": 0, "disagree": 0, "too_close_to_tell": 66}, "mean_difference": 0.0, "mean_absolute_difference_as_percent_of_the_mean_size": null, "mean_absolute_difference_in_changes_between_members_as_percent_of_their_mean_size": null}, "RPBE against rev-vdW-DF2": {"on_each_member's_sign": {"agree": 0, "disagree": 0, "too_close_to_tell": 12}, "on_each_pair's_order": {"agree": 0, "disagree": 0, "too_close_to_tell": 66}, "mean_difference": 0.0, "mean_absolute_difference_as_percent_of_the_mean_size": null, "mean_absolute_difference_in_changes_between_members_as_percent_of_their_mean_size": null}}}]}